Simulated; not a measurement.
{"formula": "Ti3IrAl2C", "space_group": "Fd-3m", "property": "Bader charges", "method": {"name": "r²SCAN, with Bader's analysis of the density", "program": "our DFT code", "known_error": "In our tests on over 100 crystals, our DFT code's and VASP's mean charges of an element differed by 0.01 e in the median, and by about 0.3 e at most, in perchlorates, where our DFT code's match a calculation with all the electrons."}, "notes": ["A Bader charge is not an oxidation state: in a salt it's usually smaller, and in an alloy it also counts how the atoms share the space.", "Our own script averages the atoms' charges, and gives any maximum of the density on a bond between two like atoms of a non-metal or metalloid to those atoms.", "Electrons between the atoms, as in an electride, count as an atom's unless the density has a maximum there.", "The values leave out spin–orbit coupling."], "structure": {"origin_choice": 2, "cell": {"a": 11.563}, "sites": [["Ti", "48f", 0.4377, 0.125, 0.125], ["Ir", "16c", 0, 0, 0], ["Al", "32e", 0.21, 0.21, 0.21], ["C", "16d", 0.5, 0.5, 0.5]], "relaxed_in": "r²SCAN", "starting_structure": "a guess, made by putting other elements into another crystal's structure, and relaxing or resizing it with learned potentials"}, "values": {"mean_charges_e": {"Ti": 1.41, "Ir": -4.34, "Al": 1.15, "C": -2.18}, "mean_basin_volumes_Å3": {"Ti": 10.3, "Ir": 32.5, "Al": 9.4, "C": 14.4}}, "ground_state": {"method": "r²SCAN", "program": "our DFT code", "energy_above_hull_meV_per_atom": 0, "magnetic_order": "none"}, "notes_on_the_results": {"notes": ["The remaining notes are on the crystal's structure and ground state.", "Spin–orbit coupling takes the ground state's density of states at the Fermi level from 0.57 to 0.69 per eV per atom."]}, "run_times": {"this_property": ["Our DFT code, r²SCAN single point with Bader charges (28 atoms, 6×6×6 k-mesh): 70 s on 4 vCPUs (AMD EPYC)."]}}